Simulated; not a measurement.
{"material": "amorphous Ge₁₉As₁₁Se₇₀", "family": "chalcogenide glasses", "design": {"Ge": 19, "As": 11, "Sb": 0, "Si": 0, "Ga": 0, "chalcogens": {"Se": 100}}, "nominal_atomic_percent": {"Ge": 19, "As": 11, "Se": 70.0}, "method": "One small cell of this glass, which a learned potential quenched from the melt. r²SCAN-D3 in the DFT code relaxed the atoms without spin, in a cell whose volume the potential had set, and HSE06 was run on the result. A gap lies between a cell's highest filled and lowest empty levels at Γ. The gap without tail states leaves about four orbitals per hundred atoms out of each band. The formation energy is from the elements' crystals, with no correction. The quench is many orders of magnitude faster than any real melt's, and the glass has no hydrogen or pores, so a deposited film may be denser or lighter. This composition may crystallise or unmix when it is really melted. In tests r²SCAN-D3 lowered the potential's resting cells by 20 to 75 meV/atom, so the potential's structures are approximate.", "check_against_measurements": "None of these values has been checked against measurements.", "atoms_in_the_cell": {"As": 10, "Ge": 15, "Se": 57}, "shows_crystalline_order": false, "formation_energy_ev_per_atom": -0.111, "r2scan_gap_ev": 1.131, "r2scan_gap_without_tail_states_ev": 1.719, "hse06_gap_ev": 1.597, "hse06_gap_without_tail_states_ev": 2.287, "relaxation": {"converged": true, "steps": 34, "energy_change_ev": -3.36, "largest_force_left_ev_per_angstrom": 0.052}, "structure_from_the_learned_potential": {"cubic_cell_side_angstrom": 13.825, "positions_angstrom": {"As": [[12.514, 11.462, 13.15], [13.471, 8.01, 13.748], [3.585, 8.027, 4.367], [8.406, 9.001, 9.53], [8.212, 9.896, 7.191], [0.333, 7.462, 3.48], [1.416, 7.897, 5.688], [9.934, 3.788, 4.926], [1.923, 13.169, 7.184], [1.374, 12.961, 1.227]], "Ge": [[5.79, 0.35, 13.765], [1.213, 9.948, 8.369], [8.912, 6.368, 7.185], [3.408, 2.279, 6.126], [4.167, 11.746, 9.041], [3.592, 1.547, 2.508], [0.327, 2.707, 9.225], [7.018, 9.486, 2.593], [6.456, 7.73, 0.135], [11.137, 0.561, 8.863], [12.136, 4.928, 2.184], [11.429, 10.601, 8.467], [10.222, 6.369, 13.383], [6.564, 3.971, 6.036], [12.916, 4.219, 12.272]], "Se": [[5.717, 1.76, 6.102], [10.809, 3.052, 2.731], [0.735, 12.639, 12.769], [6.726, 10.087, 0.327], [4.525, 12.654, 12.422], [10.874, 0.551, 11.242], [8.877, 0.474, 8.105], [13.304, 5.889, 10.595], [2.971, 8.337, 8.62], [9.1, 12.167, 3.039], [10.571, 4.124, 12.611], [7.751, 4.209, 3.996], [9.814, 10.837, 10.192], [5.321, 2.554, 12.993], [4.785, 9.524, 9.566], [7.99, 6.657, 12.504], [8.149, 13.788, 13.573], [12.129, 2.57, 7.986], [13.098, 13.482, 2.364], [9.276, 9.821, 3.227], [1.216, 8.84, 12.057], [0.825, 10.205, 6.031], [3.113, 9.141, 13.394], [5.327, 13.79, 2.235], [4.328, 7.173, 12.995], [9.967, 7.202, 9.159], [2.782, 4.549, 5.868], [12.454, 12.668, 7.88], [13.083, 9.148, 9.409], [7.935, 12.738, 4.997], [5.435, 13.279, 10.34], [8.07, 4.245, 7.846], [4.849, 5.632, 6.248], [2.299, 0.991, 4.462], [0.09, 4.638, 0.576], [2.487, 6.827, 2.595], [7.204, 7.846, 6.408], [0.064, 2.161, 11.517], [13.484, 5.249, 4.123], [11.548, 8.03, 12.275], [2.472, 1.501, 8.303], [13.092, 10.043, 1.177], [4.152, 12.318, 6.771], [6.534, 7.166, 2.461], [10.501, 9.671, 6.487], [4.405, 3.8, 2.542], [10.604, 6.736, 1.867], [9.376, 0.607, 5.812], [5.685, 10.751, 4.112], [8.506, 0.454, 11.273], [6.227, 3.58, 1.07], [1.802, 12.007, 9.548], [1.107, 4.955, 9.149], [10.5, 6.121, 5.412], [2.024, 1.404, 0.734], [3.538, 10.177, 3.29], [11.529, 13.24, 0.682]]}}, "structure_relaxed_by_dft": {"cubic_cell_side_angstrom": 13.825, "positions_angstrom": {"As": [[12.591, 11.21, 13.243], [13.27, 7.849, 0.664], [3.63, 8.411, 4.388], [8.373, 8.957, 9.818], [8.297, 9.844, 7.501], [0.313, 7.622, 3.808], [1.591, 8.074, 5.878], [9.922, 3.633, 5.507], [1.758, 13.32, 6.724], [1.401, 13.218, 1.052]], "Ge": [[5.708, 0.29, 12.896], [1.278, 10.246, 8.511], [8.988, 6.229, 7.578], [3.541, 2.248, 5.481], [4.133, 12.539, 8.818], [3.96, 1.372, 1.858], [0.043, 2.012, 9.589], [7.055, 9.527, 2.77], [6.419, 7.907, 0.227], [10.713, 0.581, 8.802], [12.069, 4.806, 2.618], [11.494, 10.644, 8.897], [10.022, 6.193, 0.04], [6.584, 3.971, 6.14], [12.557, 3.971, 12.584]], "Se": [[5.777, 1.728, 6.081], [11.198, 2.845, 3.604], [0.87, 12.271, 12.745], [7.322, 10.093, 0.478], [3.711, 0.883, 11.66], [9.942, 0.653, 11.045], [8.846, 13.806, 7.444], [13.116, 5.507, 10.842], [3.363, 9.093, 8.739], [9.845, 11.522, 2.8], [10.239, 3.987, 13.044], [7.951, 4.449, 4.292], [9.855, 10.654, 10.615], [7.124, 2.221, 12.921], [4.754, 10.595, 10.0], [7.811, 6.312, 12.985], [6.883, 12.416, 11.664], [11.766, 2.567, 8.261], [13.048, 13.67, 2.023], [9.143, 9.554, 3.876], [1.051, 7.997, 12.605], [0.631, 10.241, 6.22], [2.911, 9.323, 13.09], [5.281, 13.317, 1.259], [4.632, 7.8, 12.492], [9.874, 7.089, 9.595], [3.263, 4.508, 4.825], [12.434, 12.779, 8.54], [13.347, 9.416, 9.83], [8.752, 13.351, 3.78], [4.772, 0.853, 9.486], [7.785, 4.239, 8.165], [4.705, 5.404, 6.446], [2.665, 0.83, 3.789], [13.643, 4.447, 0.878], [2.429, 7.229, 2.689], [7.448, 7.8, 6.619], [13.109, 1.79, 11.929], [13.566, 5.378, 4.376], [11.49, 7.768, 12.824], [1.96, 1.832, 7.209], [13.08, 10.114, 1.487], [4.023, 12.476, 6.465], [6.073, 7.376, 2.527], [10.632, 9.78, 6.878], [5.185, 3.406, 2.028], [10.375, 6.471, 2.374], [10.195, 0.279, 5.44], [5.792, 11.035, 4.105], [7.717, 0.342, 10.283], [7.278, 2.574, 1.399], [1.695, 12.593, 9.158], [0.941, 4.277, 9.723], [10.848, 5.798, 6.169], [2.201, 1.554, 0.248], [3.639, 10.561, 3.31], [11.541, 13.18, 0.314]]}}, "run_times": ["a learned potential's quench at 0.5 K/ps in LAMMPS, 4 melts to a run, 4 runs (400 atoms): 4,490 to 4,668 s each on 4 vCPUs (AMD EPYC, Intel Xeon).", "a learned potential's quench of 6 small cells in LAMMPS (78 atoms): 162 s on 4 vCPUs (AMD EPYC).", "r²SCAN-D3 relaxation, 6 runs (77 to 82 atoms): 243 to 736 s each on 16 vCPUs (Intel Xeon).", "r²SCAN-D3 single point, 6 runs (77 to 82 atoms): 13 to 27 s each on 16 vCPUs (Intel Xeon).", "HSE06 single point, 6 runs (77 to 82 atoms): 36 to 71 s each on 16 vCPUs (Intel Xeon)."]}